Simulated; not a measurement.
{"series": "Crystals of Cu and Zn", "what_changes": "the composition, and with it the structure", "about": "These values are gathered from the members' own records, and the series may have further members that aren't given here. A pair of members is compared in the methods that have both. The methods disagree on it if two put it in opposite orders, each by more than any stated margin, and it's otherwise too close to tell if one is within that margin. Signs are counted likewise. A percentage is null where the mean size is within the margin. Agreement between methods doesn't show that they're right.", "quantities": [{"quantity": "the static energy of formation from the elements, in eV an atom", "methods_and_checks": ["Plane-wave PAW DFT, with no Hubbard U or spin–orbit coupling. rev-vdW-DF2 made the structures, and the other functionals are single points on those. Each energy had a search for lower electronic states, and is extrapolated to no smearing. optB88-vdW is close kin to rev-vdW-DF2, so their agreement shows little, and RPBE has no dispersion, which leaves layered and molecular crystals strained or unbound. This sort of solid hasn't been checked against measurements here."], "members": [{"member": "CuZn in Pm-3m (221)", "rev-vdW-DF2": -0.088, "r²SCAN+rVV10": -0.113, "optB88-vdW": -0.08, "RPBE": -0.085}, {"member": "Cu5Zn8 in I-43m (217)", "rev-vdW-DF2": -0.105, "r²SCAN+rVV10": -0.13, "optB88-vdW": -0.096, "RPBE": -0.1}], "agreement": {"margin": 0.01, "all methods": {"on_each_member's_sign": {"agree": 2, "disagree": 0}, "on_each_pair's_order": {"agree": 1, "disagree": 0}}, "r²SCAN+rVV10 against rev-vdW-DF2": {"on_each_member's_sign": {"agree": 2, "disagree": 0}, "on_each_pair's_order": {"agree": 1, "disagree": 0}, "mean_difference": -0.025, "mean_absolute_difference_as_percent_of_the_mean_size": 25.9, "mean_absolute_difference_in_changes_between_members_as_percent_of_their_mean_size": 0.0}, "optB88-vdW against rev-vdW-DF2": {"on_each_member's_sign": {"agree": 2, "disagree": 0}, "on_each_pair's_order": {"agree": 1, "disagree": 0}, "mean_difference": 0.0085, "mean_absolute_difference_as_percent_of_the_mean_size": 8.8, "mean_absolute_difference_in_changes_between_members_as_percent_of_their_mean_size": 5.9}, "RPBE against rev-vdW-DF2": {"on_each_member's_sign": {"agree": 2, "disagree": 0}, "on_each_pair's_order": {"agree": 1, "disagree": 0}, "mean_difference": 0.004, "mean_absolute_difference_as_percent_of_the_mean_size": 4.1, "mean_absolute_difference_in_changes_between_members_as_percent_of_their_mean_size": 11.8}}}]}